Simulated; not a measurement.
{"formula": "Ag5Si2Te7", "space_group": "C2", "property": "orbital make-up of the electronic states", "method": {"name": "r²SCAN+rVV10, with Löwdin's projections of the states", "program": "our DFT code", "known_error": "In our tests on 61 crystals, our DFT code and VASP agreed within 0.05 eV on a centre and 1 point on a share nine times in ten, but another choice of orbitals often changes a share by 10 to 60% of itself, and typically moves a centre by 0.1 eV, or by 0.3 for an early metal's d and 0.7 for a metal's p."}, "notes": ["Our DFT code projects the states on free atoms' orbitals, made orthogonal by Löwdin's method, and our own script averages over energy, so counts and shares are approximate.", "A shell's centre is the mean energy of the middle 80% of its filled states, over all its element's atoms, and its marks are the means around their 10% and 90% points. Its count includes its share of the bonds, so a formally empty shell has one too.", "Energies are from the Fermi level, and states are counted down to −12 eV, or −17 for Si 3p, Te 5s and Te 5p. A shell may have gaps between its marks, so its centre is a mean and needn't be a level. Weight in a distant band can pull a mark far out, and the centre too.", "Densities of states are of both spins, and are converged to about 5%, except beside narrow peaks and in dips. Those at the Fermi level are averaged over about 0.1 eV, so beside a steep edge they take in its tail.", "The rest of the states lies in shells that aren't named, such as most elements' outer s, or in no orbital, as between the atoms. Most metals' empty p shells aren't projected on, so their neighbours' counts and shares take in part of that weight.", "These states are calculated without spin–orbit coupling, which would split Te 5p."], "caution": "The crystal's structure or ground state is in some doubt; see the notes after the results.", "structure": {"cell": {"a": 13.633, "b": 6.447, "c": 9.642, "beta": 99.91}, "sites": [["Ag", "2a", 0, 0, 0], ["Ag", "4c", 0.1388, 0.0268, 0.4435], ["Ag", "4c", 0.2072, 0.514, 0.1411], ["Si", "4c", 0.0739, 0.5014, 0.7144], ["Te", "2b", 0, 0.734, 0.5], ["Te", "4c", 0.0608, 0.2747, 0.2201], ["Te", "4c", 0.1413, 0.7517, 0.9075], ["Te", "4c", 0.2162, 0.2948, 0.6525]], "relaxed_in": "r²SCAN+rVV10", "starting_structure": "a guess, made by putting other elements into a known structure and scaling its cell"}, "values": {"filled_shells": {"Ag 4d": {"electrons_per_atom": 9.9, "centre_eV": -4.01, "lower_mark_eV": -4.7, "upper_mark_eV": -2.4}, "Si 3p": {"electrons_per_atom": 2.5, "centre_eV": null, "lower_mark_eV": null, "upper_mark_eV": -2.0}, "Te 5s": {"electrons_per_atom": 1.8, "centre_eV": -11.29, "lower_mark_eV": -12.5, "upper_mark_eV": -6.3}, "Te 5p": {"electrons_per_atom": 4.5, "centre_eV": -2.75, "lower_mark_eV": -5.4, "upper_mark_eV": -0.5}}, "states_at_the_fermi_level_per_eV_per_atom": 0.45, "mean_states_per_eV_per_atom_in_ranges_from_the_fermi_level": {"−1.5 to 0 eV": 0.64, "−0.3 to 0 eV": 0.55, "0 to 0.3 eV": 0.24, "0 to 1.5 eV": 0.05}, "shares_at_the_fermi_level_percent": {"Te 5p": 77, "Ag 4d": 17, "Si 3p": 1, "the rest": 4}, "states_at_the_fermi_level_per_eV_per_atom_of_its_element": {"Ag 4d": 0.21, "Si 3p": 0.037, "Te 5s": 0.004, "Te 5p": 0.69}}, "ground_state": {"method": "r²SCAN+rVV10", "program": "our DFT code", "energy_above_hull_meV_per_atom": 19, "magnetic_order": "none"}, "notes_on_the_results": {"notes": ["Part of Si 3p lies far down, among the s bands, which pull its lower mark down to −11.4 eV, and can pull its centre too, which comes out at −5.07 eV, so neither is given as a value.", "Within 1.5 eV of the Fermi level the density of states, per eV and atom and averaged over about 0.1 eV, is highest (0.78) at the lower end of that range. Unaveraged, it is under 0.002, as in a gap or a very light band, from about +0.33 to +1.33 eV.", "The remaining notes are on the crystal's structure and ground state.", "The crystal's relaxation moved far from the starting structure."]}, "run_times": {"this_property": ["Our DFT code, r²SCAN+rVV10 single point with density of states (14 atoms, 144 k-points, 1,008-point k-mesh for the density of states): 6.0 min on 16 vCPUs (Intel Xeon)."]}}